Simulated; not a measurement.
{"material": "P-62m NaO(0001) on P6₃/mmc MgMoN₂(10-10)", "family": "junctions of semiconductors and insulators", "design": {"substrate": "MgMoN2", "film": "NaO", "fit": 1}, "method": "One abrupt interface between two stoichiometric slabs in vacuum, at 0 K, with the film strained to the substrate. Indices are on the axes of each space group's standard setting. Each crystal was relaxed beforehand in r²SCAN+rVV10 in VASP. The learned potential PET-MAD ranked its faces and endings, and with D3 chose the arrangement, and but for magnetic metals and some other magnets set the film's thinning and inner displacements and each slab's far face, which DFT holds as they are. r²SCAN+rVV10 in our DFT code (PAW, 480 eV, dipole correction) relaxed up to 6 Å on each side of the interface, and the same atoms of each slab alone, for up to three pairs of endings. The values are those of the pair with the highest work of separation less the cost of its two cuts, which is the potential's less what the bare slabs gain in DFT. Band edges are those of the unstrained bulk crystals in HSE06, plus any spin–orbit shift from r²SCAN in VASP, lined up by the atoms' potentials in each slab's middle, and followed to the interface along any field there.", "check_against_measurements": {"summary": "The valence offsets were compared with published measurements on 103 pairs, whatever face was measured, and the conduction offsets on 40, many of them derived from measured gaps. They were 0.91 and 0.93 eV off (root mean square). Half of the valence offsets were within 0.38 eV, but 19 missed by over 1 eV, and the worst by 3.9 eV. Sorted afterwards, those with a face that is said to be made neutral by a partly filled plane, or with a warning of a field, did no better than predicting no change, and those with a gap of over 6 eV were about 1.2 eV off. The work and the dipole are unchecked. About a fifth of the library was added after this comparison: most of its magnets, ordered alloys and semimetals, every crystal of over 24 atoms, and those with Pr, Nd or a noble gas.", "properties": {"valence offset": {"bar": "missed, with a mean error in a change of 0.92 eV, against a bar of 0.35 and 1.76 for predicting no change", "least_change_taken_as_resolved": "0.95 eV"}, "conduction offset": {"bar": "missed, with a mean error in a change of 0.70 eV, against a bar of 0.35 and 1.42 for predicting no change", "least_change_taken_as_resolved": "0.95 eV"}}}, "warnings": ["Nothing tests how far the two crystals would react in time, or whether this interface could be grown. Other faces, endings or oxygen contents can give very different values."], "caution": "Some of these results are doubtful; see the notes after them.", "substrate": {"formula": "MgMoN2", "space_group": "P6_3/mmc", "lattice_lengths_A": [2.906, 2.906, 10.504], "face": "(10-10)", "cells_in_the_ending": 1, "outer_planes_before_relaxing": "Mo, N₂ at 0.8 Å, Mg₂ at 1.7 Å, MoN₂ at 2.5 Å", "on_the_relaxed_bare_face": "each element's outermost atom lies at a depth of 0.0 Å for Mo, 0.7 Å for N and 1.5 Å for Mg", "hse06_gap_eV": 1.28, "r2scan_rvv10_gap_without_spin_orbit_coupling_eV": 0.87, "spin_orbit_coupling_included": true, "bare_ionisation_energy_eV": 3.52, "bare_electron_affinity_eV": 2.24}, "film": {"formula": "NaO", "space_group": "P-62m", "lattice_lengths_A": [6.106, 6.106, 4.4], "face": "(0001)", "cells_in_the_ending": 2, "outer_planes_before_relaxing": "O₂, Na₃ at 0.8 Å, O₂ at 1.5 Å, O₂ at 2.2 Å", "on_the_relaxed_bare_face": "each element's outermost atom lies at a depth of 0.0 Å for O and 0.0 Å for Na", "note": "The lattice lengths are the unstrained crystal's, and the bare levels the strained film's.", "hse06_gap_eV": 3.98, "r2scan_rvv10_gap_without_spin_orbit_coupling_eV": 2.45, "spin_orbit_coupling_included": false, "bare_ionisation_energy_eV": 4.45, "bare_electron_affinity_eV": 0.48}, "fit": "2 cells of NaO(0001) on 2 of MgMoN₂(10-10), with [11-20] along [1-210], in 61.1 Å² and 264 atoms; the film is strained by −0.7% and −4.8% in the plane and +1.6% along its normal", "values": {"valence_offset_eV": -0.8, "conduction_offset_eV": 1.9, "work_of_separation_J_per_m2": 2.08, "shortest_distance_across_A": 2.02, "interface_dipole_eV": 0.14, "alignment": "straddling (type I), with the lower conduction edge in MgMoN₂ and the higher valence edge in MgMoN₂"}, "standard_errors": {"valence_offset_eV": 0.05, "conduction_offset_eV": 0.05, "interface_dipole_eV": 0.05}, "definitions": {"valence_offset_eV": "The film's valence edge less the substrate's.", "conduction_offset_eV": "The film's conduction edge less the substrate's.", "work_of_separation_J_per_m2": "The energy to part the interface into two relaxed slabs, with the film still strained.", "shortest_distance_across_A": "The shortest distance between an atom of the substrate and one of the film.", "interface_dipole_eV": "How far joining raises the film's levels against the substrate's, from where a common vacuum level puts them.", "standard_errors": "Rough allowances for tied endings, a field in a slab, charge in r²SCAN's bands or a semimetal's gap on the k-mesh. They aren't statistical, and leave out the method's own error."}, "search": ["the learned potential PET-MAD, with D3's dispersion, relaxed 32 placings, and has a work of separation of 2.23 J/m² for this one", "MgMoN₂ ends, before relaxing and in one cell of its face, in Mo, N₂ at 0.8 Å, Mg₂ at 1.7 Å, MoN₂ at 2.5 Å", "NaO(0001) is made neutral by a partly filled outer plane, and ends, before relaxing and in 2 cells of its face, in O₂, Na₃ at 0.8 Å, O₂ at 1.5 Å, O₂ at 2.2 Å"], "other_endings": [], "bonding": "shortest distance across 2.02 Å (O–Mo, the film's atom first); contacts within 1.17 times their covalent radii and 0.7 Å of both atoms' shortest: O–Mo 6.6 per nm² at 2.02–2.08 Å", "structure": {"cell_A": [[5.813, 0.0, 0.0], [0.0, 10.504, 0.0], [0.0, 0.0, 64.0]], "symbols": "Mo N N Mg Mg Mo N N Mo N N Mg Mg Mo N N Mo N N Mg Mg Mo N N Mo N N Mg Mg Mo N N Mo N N Mg Mg Mo N N Mo N N Mg Mg Mo N N Mo N N Mg Mg Mo N N Mo N N Mg Mg Mo N N Mo N N Mg Mg N N Mo Mo N N Mg Mg Mo N N Mo N N Mg Mg Mo N N Mo N N Mg Mg Mo N N Mo N N Mg Mg Mo N N Mo N N Mg Mg Mo N N Mo N N Mg Mg Mo N N Mo N N Mg Mg Mo N N Mo N N Mg Mg Mo N N Mo N N Mg Mg N N Mo O O Na Na Na O O O O Na Na Na Na Na Na O O O O O O Na Na Na Na Na Na O O O O O O Na Na Na Na Na Na O O O O O O Na Na Na Na Na Na O O O O O O Na Na Na Na Na Na O O O O O O Na Na Na Na Na Na O O O O O O Na Na Na Na Na Na O O O O O O Na Na Na Na Na Na O O O O O O Na Na Na Na Na Na O O O O Na Na Na O O", "substrate_atoms": 144, "positions_from_the_learned_potential_A": [[5.81, 7.88, 7.13], [1.45, 6.57, 7.75], [1.45, 9.18, 7.75], [5.81, 0.06, 8.58], [5.81, 5.2, 8.58], [1.45, 7.88, 9.48], [1.45, 3.92, 9.42], [1.45, 1.33, 9.42], [0.0, 2.63, 10.19], [5.81, 6.6, 10.29], [5.81, 9.16, 10.29], [1.45, 0.02, 11.09], [1.45, 5.23, 11.09], [0.0, 7.88, 11.95], [0.0, 3.89, 11.94], [0.0, 1.36, 11.94], [1.45, 2.63, 12.77], [1.45, 6.59, 12.77], [1.45, 9.17, 12.77], [0.0, 0.0, 13.61], [0.0, 5.25, 13.61], [1.45, 7.88, 14.45], [1.45, 3.92, 14.45], [1.45, 1.33, 14.45], [0.0, 2.63, 15.28], [0.0, 6.59, 15.28], [0.0, 9.17, 15.28], [1.45, 0.0, 16.12], [1.45, 5.25, 16.12], [0.0, 7.88, 16.96], [0.0, 3.92, 16.96], [0.0, 1.33, 16.96], [1.45, 2.63, 17.8], [1.45, 6.59, 17.8], [1.45, 9.17, 17.8], [0.0, 0.0, 18.64], [0.0, 5.25, 18.64], [1.45, 7.88, 19.48], [1.45, 3.92, 19.48], [1.45, 1.33, 19.48], [0.0, 2.63, 20.32], [0.0, 6.59, 20.32], [0.0, 9.17, 20.32], [1.45, 0.0, 21.16], [1.45, 5.25, 21.16], [2.91, 7.88, 22.0], [2.91, 3.92, 22.0], [2.91, 1.33, 22.0], [1.45, 2.63, 22.84], [1.45, 6.59, 22.84], [1.45, 9.17, 22.84], [0.0, 0.0, 23.67], [0.0, 5.25, 23.67], [1.45, 7.88, 24.52], [1.45, 3.92, 24.49], [1.45, 1.34, 24.49], [5.81, 2.63, 25.32], [0.0, 6.61, 25.34], [0.0, 9.15, 25.34], [1.45, 10.48, 26.19], [1.45, 5.27, 26.19], [2.91, 7.88, 27.09], [2.9, 3.9, 26.99], [2.9, 1.35, 26.99], [1.45, 2.62, 27.8], [1.45, 6.58, 27.85], [1.45, 9.18, 27.85], [5.81, 10.45, 28.69], [5.81, 5.3, 28.7], [1.45, 3.92, 29.47], [1.46, 1.32, 29.46], [0.04, 2.62, 30.3], [2.9, 7.88, 7.13], [4.36, 6.57, 7.75], [4.36, 9.18, 7.75], [2.91, 0.06, 8.58], [2.91, 5.2, 8.58], [4.36, 7.88, 9.48], [4.36, 3.92, 9.42], [4.36, 1.33, 9.42], [2.91, 2.63, 10.19], [2.91, 6.6, 10.29], [2.91, 9.16, 10.29], [4.36, 0.02, 11.09], [4.36, 5.23, 11.09], [2.91, 7.88, 11.95], [2.91, 3.89, 11.94], [2.91, 1.36, 11.94], [4.36, 2.63, 12.77], [4.36, 6.59, 12.77], [4.36, 9.17, 12.77], [2.91, 0.0, 13.61], [2.91, 5.25, 13.61], [4.36, 7.88, 14.45], [4.36, 3.92, 14.45], [4.36, 1.33, 14.45], [2.91, 2.63, 15.28], [2.91, 6.59, 15.28], [2.91, 9.17, 15.28], [4.36, 0.0, 16.12], [4.36, 5.25, 16.12], [2.91, 7.88, 16.96], [2.91, 3.92, 16.96], [2.91, 1.33, 16.96], [4.36, 2.63, 17.8], [4.36, 6.59, 17.8], [4.36, 9.17, 17.8], [2.91, 0.0, 18.64], [2.91, 5.25, 18.64], [4.36, 7.88, 19.48], [4.36, 3.92, 19.48], [4.36, 1.33, 19.48], [2.91, 2.63, 20.32], [2.91, 6.59, 20.32], [2.91, 9.17, 20.32], [4.36, 0.0, 21.16], [4.36, 5.25, 21.16], [5.81, 7.88, 22.0], [5.81, 3.92, 22.0], [5.81, 1.33, 22.0], [4.36, 2.63, 22.84], [4.36, 6.59, 22.84], [4.36, 9.17, 22.84], [2.91, 0.0, 23.67], [2.91, 5.25, 23.67], [4.36, 7.88, 24.52], [4.36, 3.92, 24.49], [4.36, 1.33, 24.49], [2.91, 2.63, 25.32], [2.91, 6.61, 25.34], [2.91, 9.15, 25.34], [4.36, 10.48, 26.18], [4.36, 5.27, 26.19], [0.0, 7.88, 27.09], [0.0, 3.9, 26.99], [0.0, 1.35, 26.99], [4.36, 2.62, 27.79], [4.36, 6.58, 27.85], [4.36, 9.17, 27.85], [2.91, 10.45, 28.69], [2.91, 5.3, 28.7], [4.36, 3.89, 29.46], [4.36, 1.35, 29.45], [2.88, 2.62, 30.31], [3.67, 4.38, 55.8], [0.78, 6.8, 56.87], [2.82, 6.11, 56.86], [5.05, 8.03, 55.89], [0.18, 4.68, 56.15], [4.23, 5.67, 55.21], [1.15, 6.87, 55.39], [3.97, 9.63, 54.67], [0.78, 2.75, 54.59], [2.36, 5.34, 54.05], [2.13, 8.52, 54.06], [5.36, 6.67, 53.7], [5.5, 0.59, 53.98], [4.74, 3.7, 53.89], [2.52, 1.52, 53.98], [4.37, 8.78, 53.45], [1.24, 3.47, 53.31], [4.16, 5.28, 52.35], [1.33, 6.97, 52.43], [1.38, 10.5, 52.56], [4.22, 1.8, 52.49], [3.38, 7.22, 51.66], [0.17, 8.79, 51.76], [0.47, 5.02, 51.66], [0.51, 1.96, 51.73], [3.01, 3.5, 51.68], [3.46, 10.29, 51.82], [4.21, 5.25, 50.83], [1.3, 7.0, 50.9], [1.35, 0.01, 51.02], [4.22, 1.75, 50.96], [4.24, 8.75, 50.22], [1.33, 3.5, 50.22], [2.39, 5.44, 49.46], [2.07, 8.75, 49.46], [5.29, 6.81, 49.46], [5.29, 0.19, 49.46], [4.97, 3.5, 49.46], [2.38, 1.56, 49.46], [4.24, 8.75, 48.7], [1.33, 3.5, 48.7], [4.22, 5.25, 48.0], [1.31, 7.0, 48.0], [1.31, 0.0, 48.0], [4.22, 1.75, 48.0], [3.4, 7.2, 47.23], [0.16, 8.75, 47.23], [0.49, 5.06, 47.23], [0.49, 1.95, 47.23], [3.07, 3.5, 47.23], [3.39, 10.31, 47.23], [4.22, 5.26, 46.46], [1.32, 7.0, 46.46], [1.31, 0.0, 46.46], [4.22, 1.75, 46.46], [4.24, 8.75, 45.75], [1.33, 3.5, 45.75], [2.39, 5.44, 44.99], [2.07, 8.75, 44.99], [5.29, 6.81, 44.99], [5.29, 0.19, 44.99], [4.97, 3.5, 44.99], [2.38, 1.56, 44.99], [4.24, 8.75, 44.23], [1.33, 3.5, 44.23], [4.22, 5.25, 43.53], [1.31, 7.0, 43.53], [1.31, 0.0, 43.53], [4.22, 1.75, 43.53], [3.4, 7.2, 42.76], [0.16, 8.75, 42.76], [0.49, 5.06, 42.76], [0.49, 1.95, 42.76], [3.07, 3.5, 42.76], [3.39, 10.31, 42.76], [4.22, 5.26, 41.99], [1.32, 7.0, 41.99], [1.31, 0.0, 41.99], [4.22, 1.75, 41.99], [4.24, 8.75, 41.28], [1.33, 3.5, 41.28], [2.39, 5.44, 40.52], [2.07, 8.75, 40.52], [5.29, 6.81, 40.52], [5.29, 0.19, 40.52], [4.97, 3.5, 40.52], [2.38, 1.56, 40.52], [4.24, 8.75, 39.76], [1.33, 3.5, 39.76], [4.24, 5.25, 39.07], [1.32, 7.02, 39.11], [1.31, 0.01, 39.12], [4.21, 1.74, 39.15], [3.44, 7.23, 38.21], [0.15, 8.78, 38.22], [0.54, 5.06, 38.3], [0.46, 1.96, 38.28], [3.05, 3.51, 38.25], [3.38, 10.28, 38.25], [4.3, 5.22, 37.55], [1.32, 7.02, 37.59], [1.28, 0.05, 37.58], [4.18, 1.73, 37.62], [4.22, 8.68, 36.65], [1.38, 3.7, 36.66], [2.59, 5.73, 36.18], [2.01, 9.15, 35.77], [5.55, 6.6, 36.02], [5.1, 0.21, 35.74], [4.99, 3.33, 36.08], [2.25, 1.6, 36.01], [3.69, 7.71, 35.62], [1.06, 4.38, 35.33], [1.15, 0.26, 34.53], [3.95, 2.0, 34.68], [5.76, 1.83, 33.46], [2.64, 3.48, 33.68], [2.85, 0.66, 33.26], [1.49, 2.58, 31.8], [4.34, 2.59, 31.69]], "relaxed_positions_A": [[5.81, 7.88, 7.13], [1.45, 6.57, 7.75], [1.45, 9.18, 7.75], [5.81, 0.06, 8.58], [5.81, 5.2, 8.58], [1.45, 7.88, 9.48], [1.45, 3.92, 9.42], [1.45, 1.33, 9.42], [0.0, 2.63, 10.19], [5.81, 6.6, 10.29], [5.81, 9.16, 10.29], [1.45, 0.02, 11.09], [1.45, 5.23, 11.09], [0.0, 7.88, 11.95], [0.0, 3.89, 11.94], [0.0, 1.36, 11.94], [1.45, 2.63, 12.77], [1.45, 6.59, 12.77], [1.45, 9.17, 12.77], [0.0, 0.0, 13.61], [0.0, 5.25, 13.61], [1.45, 7.88, 14.45], [1.45, 3.92, 14.45], [1.45, 1.33, 14.45], [0.0, 2.63, 15.28], [0.0, 6.59, 15.28], [0.0, 9.17, 15.28], [1.45, 0.0, 16.12], [1.45, 5.25, 16.12], [0.0, 7.88, 16.96], [0.0, 3.92, 16.96], [0.0, 1.33, 16.96], [1.45, 2.63, 17.8], [1.45, 6.59, 17.8], [1.45, 9.17, 17.8], [0.0, 0.0, 18.64], [0.0, 5.25, 18.64], [1.45, 7.88, 19.48], [1.45, 3.92, 19.48], [1.45, 1.33, 19.48], [0.0, 2.63, 20.32], [0.0, 6.59, 20.32], [0.0, 9.17, 20.32], [1.45, 0.0, 21.16], [1.45, 5.25, 21.16], [2.91, 7.88, 22.0], [2.91, 3.92, 22.0], [2.91, 1.33, 22.0], [1.45, 2.63, 22.84], [1.45, 6.59, 22.84], [1.45, 9.17, 22.84], [0.0, 0.0, 23.67], [0.0, 5.25, 23.67], [1.45, 7.88, 24.52], [1.45, 3.92, 24.5], [1.45, 1.34, 24.5], [5.81, 2.63, 25.33], [0.0, 6.61, 25.36], [0.0, 9.15, 25.36], [1.45, 10.49, 26.19], [1.46, 5.27, 26.2], [2.91, 7.88, 27.1], [2.91, 3.9, 27.0], [2.91, 1.35, 27.0], [1.46, 2.62, 27.82], [1.46, 6.57, 27.86], [1.46, 9.19, 27.86], [5.81, 10.47, 28.7], [5.81, 5.28, 28.7], [1.46, 3.91, 29.49], [1.46, 1.33, 29.48], [0.08, 2.62, 30.33], [2.9, 7.88, 7.13], [4.36, 6.57, 7.75], [4.36, 9.18, 7.75], [2.91, 0.06, 8.58], [2.91, 5.2, 8.58], [4.36, 7.88, 9.48], [4.36, 3.92, 9.42], [4.36, 1.33, 9.42], [2.91, 2.63, 10.19], [2.91, 6.6, 10.29], [2.91, 9.16, 10.29], [4.36, 0.02, 11.09], [4.36, 5.23, 11.09], [2.91, 7.88, 11.95], [2.91, 3.89, 11.94], [2.91, 1.36, 11.94], [4.36, 2.63, 12.77], [4.36, 6.59, 12.77], [4.36, 9.17, 12.77], [2.91, 0.0, 13.61], [2.91, 5.25, 13.61], [4.36, 7.88, 14.45], [4.36, 3.92, 14.45], [4.36, 1.33, 14.45], [2.91, 2.63, 15.28], [2.91, 6.59, 15.28], [2.91, 9.17, 15.28], [4.36, 0.0, 16.12], [4.36, 5.25, 16.12], [2.91, 7.88, 16.96], [2.91, 3.92, 16.96], [2.91, 1.33, 16.96], [4.36, 2.63, 17.8], [4.36, 6.59, 17.8], [4.36, 9.17, 17.8], [2.91, 0.0, 18.64], [2.91, 5.25, 18.64], [4.36, 7.88, 19.48], [4.36, 3.92, 19.48], [4.36, 1.33, 19.48], [2.91, 2.63, 20.32], [2.91, 6.59, 20.32], [2.91, 9.17, 20.32], [4.36, 0.0, 21.16], [4.36, 5.25, 21.16], [5.81, 7.88, 22.0], [5.81, 3.92, 22.0], [5.81, 1.33, 22.0], [4.36, 2.63, 22.84], [4.36, 6.59, 22.84], [4.36, 9.17, 22.84], [2.91, 0.0, 23.67], [2.91, 5.25, 23.67], [4.36, 7.88, 24.52], [4.36, 3.91, 24.5], [4.36, 1.34, 24.5], [2.91, 2.63, 25.33], [2.91, 6.61, 25.36], [2.91, 9.15, 25.36], [4.36, 10.49, 26.19], [4.36, 5.27, 26.19], [0.0, 7.88, 27.1], [0.0, 3.9, 27.0], [0.0, 1.35, 27.0], [4.36, 2.62, 27.82], [4.36, 6.57, 27.86], [4.36, 9.18, 27.86], [2.92, 10.47, 28.69], [2.92, 5.28, 28.7], [4.37, 3.87, 29.48], [4.37, 1.37, 29.47], [2.85, 2.62, 30.33], [3.64, 4.39, 55.84], [0.75, 6.81, 56.91], [2.8, 6.13, 56.9], [5.02, 8.04, 55.93], [0.16, 4.69, 56.19], [4.2, 5.68, 55.25], [1.13, 6.88, 55.43], [3.95, 9.64, 54.71], [0.75, 2.76, 54.63], [2.34, 5.35, 54.09], [2.1, 8.53, 54.1], [5.34, 6.68, 53.74], [5.47, 0.6, 54.02], [4.72, 3.71, 53.93], [2.49, 1.53, 54.03], [4.34, 8.79, 53.49], [1.22, 3.48, 53.35], [4.14, 5.29, 52.39], [1.31, 6.98, 52.47], [1.35, 10.51, 52.6], [4.2, 1.81, 52.53], [3.36, 7.23, 51.7], [0.15, 8.8, 51.8], [0.45, 5.03, 51.7], [0.49, 1.97, 51.77], [2.99, 3.51, 51.72], [3.44, 10.3, 51.86], [4.18, 5.26, 50.87], [1.28, 7.01, 50.94], [1.33, 0.02, 51.06], [4.2, 1.76, 51.0], [4.22, 8.76, 50.26], [1.31, 3.51, 50.26], [2.37, 5.45, 49.5], [2.05, 8.76, 49.5], [5.27, 6.83, 49.5], [5.27, 0.2, 49.5], [4.95, 3.51, 49.5], [2.36, 1.57, 49.5], [4.22, 8.76, 48.74], [1.31, 3.51, 48.74], [4.2, 5.26, 48.04], [1.29, 7.01, 48.04], [1.29, 0.01, 48.04], [4.2, 1.76, 48.04], [3.37, 7.21, 47.27], [0.14, 8.76, 47.27], [0.47, 5.07, 47.27], [0.47, 1.96, 47.27], [3.04, 3.51, 47.27], [3.37, 10.32, 47.27], [4.2, 5.27, 46.5], [1.29, 7.01, 46.5], [1.29, 0.01, 46.5], [4.2, 1.76, 46.5], [4.22, 8.76, 45.79], [1.31, 3.51, 45.79], [2.37, 5.45, 45.03], [2.05, 8.76, 45.03], [5.27, 6.83, 45.03], [5.27, 0.2, 45.03], [4.95, 3.51, 45.03], [2.36, 1.57, 45.03], [4.22, 8.76, 44.27], [1.31, 3.51, 44.27], [4.2, 5.26, 43.57], [1.29, 7.01, 43.57], [1.29, 0.01, 43.57], [4.2, 1.76, 43.57], [3.37, 7.21, 42.8], [0.14, 8.76, 42.8], [0.47, 5.07, 42.8], [0.47, 1.96, 42.8], [3.04, 3.51, 42.8], [3.37, 10.32, 42.8], [4.2, 5.27, 42.03], [1.29, 7.01, 42.03], [1.29, 0.01, 42.03], [4.2, 1.76, 42.03], [4.22, 8.76, 41.32], [1.31, 3.51, 41.32], [2.37, 5.45, 40.56], [2.05, 8.76, 40.56], [5.27, 6.83, 40.56], [5.27, 0.2, 40.56], [4.95, 3.51, 40.56], [2.36, 1.57, 40.56], [4.22, 8.76, 39.8], [1.31, 3.51, 39.8], [4.21, 5.26, 39.09], [1.3, 7.04, 39.12], [1.29, 0.02, 39.11], [4.19, 1.74, 39.15], [3.42, 7.24, 38.25], [0.11, 8.78, 38.25], [0.52, 5.07, 38.33], [0.45, 1.99, 38.3], [3.02, 3.52, 38.28], [3.36, 10.27, 38.28], [4.27, 5.23, 37.56], [1.3, 7.05, 37.59], [1.25, 0.06, 37.59], [4.16, 1.73, 37.62], [4.21, 8.69, 36.63], [1.36, 3.7, 36.66], [2.55, 5.74, 36.2], [1.97, 9.15, 35.82], [5.51, 6.56, 36.07], [5.11, 0.25, 35.79], [4.96, 3.34, 36.11], [2.25, 1.61, 36.05], [3.67, 7.72, 35.63], [1.01, 4.39, 35.34], [1.16, 0.3, 34.53], [3.93, 2.0, 34.67], [5.76, 1.89, 33.49], [2.56, 3.48, 33.76], [2.85, 0.69, 33.22], [1.49, 2.58, 31.85], [4.36, 2.57, 31.67]], "largest_force_eV_per_A": 0.047}, "notes_on_the_results": {"warnings": ["Alone, the slab of MgMoN₂ has states deep in its gap, as a face that isn't fully reconstructed does. Its bare levels, the dipole and the work may therefore be far from a real surface's, and so may the line-up where the crystals hardly bond.", "The slab of NaO carries a field, by which its levels are put 0.35 eV higher at the interface than in its middle. The values are less sure for that.", "NaO's bare levels, and so the dipole, are those of its partly filled plane, and may be far from a real surface's. So may the line-up, where the crystals hardly bond.", "The joined cell has next to no gap in r²SCAN, so the offsets depend on how the states there are filled.", "The joined cell has rearranged, moving an atom of O in NaO by 2.9 Å, and another search could end elsewhere.", "The crystals have begun to react or mix, and the values include that. These atoms have lost at least half of their shortest bonds to their own crystal, and are bonded to the other: 2 O of NaO (from O to Mo).", "Alone, the slab of NaO has rearranged, moving an atom of O by 1.6 Å. Its bare levels are that slab's, and the work is measured against it."]}, "run_times": ["structure search with the learned potential PET-MAD and D3 (264 atoms): 717 s on 16 vCPUs (AMD EPYC).", "r²SCAN+rVV10 potentials and edges of a bulk crystal in our DFT code, 2 runs (8 to 12 atoms): 4 to 7 s each on 16 vCPUs (AMD EPYC).", "HSE06 band edges of a bulk crystal in our DFT code, 2 runs (8 to 12 atoms): 5 to 8 s each on 16 vCPUs (AMD EPYC).", "r²SCAN+rVV10 relaxation of a slab in our DFT code, 3 runs (120 to 264 atoms): 105 to 2,971 s each on 16 vCPUs (AMD EPYC, Intel Xeon).", "r²SCAN+rVV10 single point of a slab in our DFT code, 3 runs (120 to 264 atoms): 84 to 1,518 s each on 16 vCPUs (Intel Xeon)."]}